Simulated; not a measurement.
{"formula": "Ra2SrReO6", "space_group": "R-3", "property": "orbital make-up of the electronic states", "method": {"name": "r²SCAN, with Löwdin's projections of the states", "program": "our DFT code", "known_error": "In our tests on 61 crystals, our DFT code and VASP agreed within 0.05 eV on a centre and 1 point on a share nine times in ten, but another choice of orbitals often changes a share by 10 to 60% of itself, and typically moves a centre by 0.1 eV, or by 0.3 for an early metal's d and 0.7 for a metal's p."}, "notes": ["Our DFT code projects the states on free atoms' orbitals, made orthogonal by Löwdin's method, and our own script averages over energy, so counts and shares are approximate.", "A shell's centre is the mean energy of the middle 80% of its filled states, over all its element's atoms, and its marks are the means around their 10% and 90% points. Its count includes its share of the bonds, so a formally empty shell has one too.", "What a shell has below the lowest energy that is counted, as in the 2s bands of N, O and F, is left out, so its count can be short.", "Energies are from the valence-band top, and states are counted down to −12 eV. A shell may have gaps between its marks, so its centre is a mean and needn't be a level. Weight in a distant band can pull a mark far out, and the centre too.", "The shares of the highest filled and the lowest empty state are means over any states that are degenerate with them. Those within 0.3 eV can differ, since a flatter band nearby can outweigh that state.", "The rest of the states lies in shells that aren't named, such as most elements' outer s, or in no orbital, as between the atoms. Most metals' empty p shells aren't projected on, so their neighbours' counts and shares take in part of that weight.", "The empty d shells of Ra and Sr are projected on for the shares, and not for the counts.", "The d shells of Ra and Sr are wide enough to take in part of the neighbours' states, so their weight in the filled states can be too high.", "These states are calculated without spin–orbit coupling, which would split Re 5d, and could mix or swap the make-up of the band edges.", "The remaining notes are on the crystal's structure and ground state.", "Nearly all the compounds of Ra from which the hull is built are copies of like elements' compounds, so a missing competing phase is likelier than usual.", "The magnetic orders were compared without spin–orbit coupling, which is strong on Re, and can change which is lowest.", "r²SCAN can choose the wrong magnetic order, or give one to a crystal that really has none."], "caution": "The crystal's structure or ground state is in some doubt; see the notes after the results.", "structure": {"cell": {"a": 6.146, "c": 14.893}, "sites": [["Ra", "6c", 0, 0, 0.2505], ["Sr", "3a", 0, 0, 0], ["Re", "3b", 0, 0, 0.5], ["O", "18f", 0.0379, 0.4932, 0.2401]], "relaxed_in": "r²SCAN", "starting_structure": "a guess, made by putting other elements into another crystal's structure, with its cell estimated from like compounds, by learned potentials and a fit to DFT's volumes"}, "values": {"filled_shells": {"Re 5d": {"electrons_per_atom": 4.0, "centre_eV": -6.27, "lower_mark_eV": -7.1, "upper_mark_eV": -1.7}, "O 2p": {"electrons_per_atom": 5.1, "centre_eV": -4.32, "lower_mark_eV": -6.7, "upper_mark_eV": -2.9}}, "shares_within_0.3_eV_of_the_valence_band_top_percent": {"Re 5d": 54, "O 2p": 31, "Ra 6d": 6, "Sr 4d": 4, "the rest": 4}, "shares_within_0.3_eV_of_the_conduction_band_bottom_percent": {"Re 5d": 56, "O 2p": 32, "Ra 6d": 5, "Sr 4d": 4, "the rest": 4}, "shares_of_the_highest_filled_state_percent": {"Re 5d": 53, "O 2p": 37, "Ra 6d": 6, "the rest": 4}, "shares_of_the_lowest_empty_state_percent": {"Re 5d": 54, "O 2p": 29, "Sr 4d": 10, "Ra 6d": 4, "the rest": 4}, "other_spins_edge_below_the_valence_band_top_eV": 2.65, "other_spins_edge_above_the_conduction_band_bottom_eV": 0.04, "top_and_bottom_have_opposite_spins": false}, "ground_state": {"method": "r²SCAN", "program": "our DFT code", "energy_above_hull_meV_per_atom": 0, "magnetic_order": "ferromagnetic", "kind_of_order_is_decided_in_this_method": false}, "notes_on_the_results": {"notes": ["The remaining notes are on the crystal's structure and ground state.", "The magnetic order is undecided, since the lowest states are too close to rank with confidence.", "The Re ions lie on a symmetry axis and, by a rough count from the net moment, may have their d level partly filled, and no run started from a Jahn–Teller distortion that alternates from ion to ion. So r²SCAN could have missed a gap that needs such a distortion, or an order of the orbitals or charges.", "Without a U, the gap in r²SCAN of a compound with moments on an open d shell can be several times too narrow."]}, "run_times": {"this_property": ["Our DFT code, r²SCAN single point with density of states, 2 runs (10 atoms, 7×7×7 k-mesh, 11×11×11 k-mesh for the density of states, spin-polarised): 78 to 90 s each on 16 vCPUs (Intel Xeon).", "Of these, the runs added for the analysis of the shells (methods run: r²SCAN) used 21 vCPU-minutes.", "Of these, the runs added for the analysis of the band edges (methods run: r²SCAN) used 24 vCPU-minutes.", "A calculation may also rest on runs that weren't added for it."]}}